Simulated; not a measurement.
{"material": "Pm-3m BaMoO₃(110) on P-4m2 InGaP₂(100) [zincblende (110)]", "family": "metals on semiconductors and insulators", "design": {"substrate": "InGaP2", "film": "BaMoO3", "fit": 1}, "method": "One abrupt interface between two stoichiometric slabs in vacuum, at 0 K, with the film strained to the substrate. Indices are on the axes of each space group's standard setting. Each crystal was relaxed beforehand in r²SCAN+rVV10 in VASP. The learned potential PET-MAD ranked its faces and endings, and with D3 chose the arrangement, and but for magnetic metals and some other magnets set the film's thinning and inner displacements and each slab's far face, which DFT holds as they are. r²SCAN+rVV10 in our DFT code (PAW, 480 eV, dipole correction) relaxed up to 6 Å on each side of the interface, and the same atoms of each slab alone, for up to three pairs of endings. The values are those of the pair with the highest work of separation less the cost of its two cuts, which is the potential's less what the bare slabs gain in DFT. Band edges are those of the unstrained bulk crystals in HSE06, plus any spin–orbit shift from r²SCAN in VASP, lined up by the atoms' potentials in each slab's middle, and followed to the interface along any field there.", "check_against_measurements": {"summary": "The barriers were compared with published measurements on 249 pairs, whatever face was measured and with a pair's two barriers related by its measured gap, and were 0.45 eV off for electrons and 0.53 for holes (root mean square), with the largest misses on wide gaps. Their differences between two substrates under one metal beat predicting none, though for electrons only narrowly without the gaps of over 5 eV, but those between two metals on one substrate didn't: they were 0.44 eV off against 0.38, though 70% of those measured at 0.2 eV or more had the right sign. The works were compared with those of 62 pairs, mostly from liquid drops on ceramics or glass and then raised by 28% (the median by which the solid metals' calculated surface energies exceed their liquids' measured surface tensions), and were 0.76 J/m² too high on average, most of all on nitrides, SiC and diamond, and their differences were worse than predicting none (1.04 against 0.54 J/m²). The dipole is unchecked. Where two metals' barriers were calculated to differ by 0.65 eV or more, the measured difference was typically a third of that, so a ranking of metals is the calculation's, and may not hold in real contacts. The 25 electron barriers that were calculated at 0.6 eV or less, with 1.5 eV or more for holes, were 0.5 eV too low on average. About a fifth of the library was added after this comparison: most of its magnets, ordered alloys and semimetals, every crystal of over 24 atoms, and those with Pr, Nd or a noble gas. Eleven electron barriers with those metals, seven of them Cr's, were then 0.77 eV off, or 0.43 without Cr on BN, which was 2.2 eV too low. Three more were stopped unfinished.", "properties": {"electron barrier": {"bar": "missed, with an error in a change of substrate of 0.63 eV, against a bar of 0.40 and 1.31 for predicting no change", "least_change_taken_as_resolved": "0.65 eV"}, "hole barrier": {"bar": "missed, with an error in a change of substrate of 0.80 eV, against a bar of 0.40 and 1.71 for predicting no change", "least_change_taken_as_resolved": "0.8 eV"}}, "failed": {"a barrier's change between two metals on one substrate": "an error of 0.44 eV, against a bar of 0.40 and 0.38 for predicting no change", "work of separation": "an error in a change of 1.04 J/m², against a bar of 0.45 and 0.54 for predicting no change"}}, "known_limit": "Against measurements of liquid metals on crystals with a gap, this method's works of separation did worse than predicting no change. They are those of ideal, clean faces, and can be many times the measured ones, above all on diamond, SiC and nitrides.", "warnings": ["Under this face, InGaP₂'s ordered cell has planes with unlike shares of In and Ga, where a random alloy's are alike. So its bare levels and the values belong to this ordering and ending, and needn't be the alloy's.", "InGaP₂ is a small ordered cell, which stands for a crystal whose mixed atoms are usually disordered. Its gap and band edges may differ from a random one's by a few tenths of an eV.", "Nothing tests how far the two crystals would react in time, or whether this interface could be grown. Other faces, endings or oxygen contents can give very different values."], "substrate": {"formula": "InGaP2", "space_group": "P-4m2", "lattice_lengths_A": [3.985, 3.985, 5.709], "face": "(100)", "cells_in_the_ending": 1, "outer_planes_before_relaxing": "GaP, InP at 2.0 Å", "on_the_relaxed_bare_face": "each element's outermost atom lies at a depth of 0.0 Å for P, 0.7 Å for Ga and 2.1 Å for In", "hse06_gap_eV": 1.78, "r2scan_rvv10_gap_without_spin_orbit_coupling_eV": 1.39, "spin_orbit_coupling_included": true, "bare_ionisation_energy_eV": 5.76, "bare_electron_affinity_eV": 3.98}, "film": {"formula": "BaMoO3", "space_group": "Pm-3m", "lattice_lengths_A": [4.03, 4.03, 4.03], "face": "(110)", "cells_in_the_ending": 1, "outer_planes_before_relaxing": "O, BaMoO at 1.4 Å, O₂ at 2.8 Å (the cut goes through a plane of O₂, and leaves it partly filled, with O)", "on_the_relaxed_bare_face": "each element's outermost atom lies at a depth of 0.0 Å for O, 1.1 Å for Ba and 1.3 Å for Mo", "note": "The lattice lengths are the unstrained crystal's, and the bare levels the strained film's.", "bare_work_function_eV": 3.48}, "fit": "1 cell of BaMoO₃(110) on 1 of InGaP₂(100), with [001] along [010], in 22.7 Å² and 49 atoms; the film is strained by +0.2% and −1.1% in the plane and +0.5% along its normal", "values": {"electron_barrier_eV": 0.74, "hole_barrier_eV": 1.04, "work_of_separation_J_per_m2": 1.42, "shortest_distance_across_A": 1.96, "interface_dipole_eV": -1.24}, "standard_errors": {}, "definitions": {"electron_barrier_eV": "The substrate's conduction edge less the Fermi level.", "hole_barrier_eV": "The Fermi level less the substrate's valence edge.", "work_of_separation_J_per_m2": "The energy to part the interface into two relaxed slabs, with the film still strained.", "shortest_distance_across_A": "The shortest distance between an atom of the substrate and one of the film.", "interface_dipole_eV": "How far joining raises the film's levels against the substrate's, from where a common vacuum level puts them."}, "search": ["the learned potential PET-MAD, with D3's dispersion, relaxed 32 placings of 2 pairs of endings, and has a work of separation of 1.32 J/m² for this one", "InGaP₂ ends, before relaxing and in one cell of its face, in GaP, InP at 2.0 Å", "BaMoO₃ ends, before relaxing and in one cell of its face, in O, BaMoO at 1.4 Å, O₂ at 2.8 Å (the cut goes through a plane of O₂, and leaves it partly filled, with O)", "InGaP₂'s indices are on its ordered cell's axes, and its (100) is the (110) face of its parent zincblende"], "other_endings": ["in the same DFT with InGaP₂ ending in InP, GaP at 2.0 Å, which ranks 0.14 J/m² behind: electron barrier 0.51 eV, hole barrier 1.27 eV, dipole −0.67 eV and work of separation 1.28 J/m², with a bare ionisation energy of 5.42 eV for InGaP₂ and O–In nearest across (its joined cell's furthest atom, of In, moved 0.35 Å)"], "bonding": "shortest distance across 1.96 Å (O–Ga, the film's atom first); contacts within 1.17 times their covalent radii and 0.7 Å of both atoms' shortest: O–Ga 4.4 per nm² at 1.96 Å, Mo–P 4.4 per nm² at 2.71 Å, Ba–P 4.4 per nm² at 3.20 Å", "structure": {"cell_A": [[3.985, 0.0, 0.0], [0.0, 5.709, 0.0], [0.0, 0.0, 50.4]], "symbols": "In P Ga P In P Ga P In P Ga P In P Ga P In P Ga P In P Ga P O Ba Mo O O O Ba Mo O O O Ba Mo O O O Ba Mo O O O Ba Mo O O", "substrate_atoms": 24, "positions_from_the_learned_potential_A": [[3.98, 5.31, 7.1], [1.99, 3.95, 6.53], [1.99, 2.84, 8.64], [0.0, 1.53, 8.67], [0.0, 5.7, 10.7], [1.99, 4.13, 10.67], [1.99, 2.85, 12.67], [0.0, 1.55, 12.67], [0.0, 0.0, 14.67], [1.99, 4.16, 14.67], [1.99, 2.85, 16.66], [0.0, 1.55, 16.66], [0.0, 0.0, 18.65], [1.99, 4.16, 18.65], [1.99, 2.85, 20.64], [0.0, 1.55, 20.64], [0.0, 0.0, 22.63], [1.99, 4.16, 22.63], [1.99, 2.84, 24.58], [0.0, 1.54, 24.66], [0.02, 0.0, 26.69], [2.0, 4.19, 26.52], [1.82, 2.82, 28.37], [3.91, 1.5, 28.73], [0.75, 3.81, 43.87], [2.74, 5.35, 42.62], [0.74, 2.6, 42.57], [2.74, 2.43, 42.53], [0.75, 0.95, 41.16], [0.75, 3.77, 41.03], [2.74, 2.39, 39.67], [0.75, 5.27, 39.69], [2.74, 5.27, 39.71], [0.75, 3.84, 38.25], [0.75, 0.99, 38.25], [2.74, 5.27, 36.82], [0.75, 2.41, 36.82], [2.74, 2.41, 36.82], [0.75, 0.99, 35.38], [0.75, 3.85, 35.4], [2.74, 2.4, 33.98], [0.75, 5.27, 33.93], [2.74, 5.27, 33.96], [0.75, 3.82, 32.58], [0.74, 0.93, 32.51], [2.8, 5.24, 31.02], [0.71, 2.44, 31.14], [2.72, 2.39, 31.22], [1.04, 3.89, 29.81]], "relaxed_positions_A": [[3.98, 5.31, 7.1], [1.99, 3.95, 6.53], [1.99, 2.84, 8.64], [0.0, 1.53, 8.67], [0.0, 5.7, 10.7], [1.99, 4.13, 10.67], [1.99, 2.85, 12.67], [0.0, 1.55, 12.67], [0.0, 0.0, 14.67], [1.99, 4.16, 14.67], [1.99, 2.85, 16.66], [0.0, 1.55, 16.66], [0.0, 0.0, 18.65], [1.99, 4.16, 18.65], [1.99, 2.85, 20.64], [0.0, 1.55, 20.64], [0.0, 0.0, 22.63], [1.99, 4.16, 22.63], [1.98, 2.83, 24.59], [-0.02, 1.52, 24.66], [0.01, -0.01, 26.7], [1.99, 4.18, 26.53], [1.81, 2.8, 28.4], [3.89, 1.49, 28.74], [0.76, 3.8, 43.89], [2.75, 5.34, 42.64], [0.76, 2.59, 42.59], [2.75, 2.42, 42.55], [0.76, 0.94, 41.18], [0.76, 3.77, 41.05], [2.75, 2.39, 39.7], [0.76, 5.27, 39.71], [2.75, 5.27, 39.73], [0.76, 3.83, 38.28], [0.76, 0.98, 38.27], [2.75, 5.26, 36.84], [0.76, 2.41, 36.84], [2.75, 2.41, 36.84], [0.76, 1.02, 35.41], [0.76, 3.86, 35.44], [2.75, 2.46, 33.99], [0.77, 5.32, 33.95], [2.76, 5.31, 33.97], [0.77, 3.84, 32.62], [0.75, 0.97, 32.52], [2.81, 5.24, 31.03], [0.72, 2.42, 31.15], [2.75, 2.4, 31.25], [1.04, 3.89, 29.84]], "largest_force_eV_per_A": 0.023}, "run_times": ["structure search with the learned potential PET-MAD and D3 (49 atoms): 113 s on 16 vCPUs (Intel Xeon).", "r²SCAN+rVV10 potentials and edges of a bulk crystal in our DFT code (4 atoms): 5 s on 16 vCPUs (AMD EPYC).", "HSE06 band edges of a bulk crystal in our DFT code (4 atoms): 8 s on 16 vCPUs (AMD EPYC).", "r²SCAN+rVV10 relaxation of a slab in our DFT code, 5 runs (24 to 49 atoms): 48 to 136 s each on 16 vCPUs (Intel Xeon).", "r²SCAN+rVV10 single point of a slab in our DFT code, 5 runs (24 to 49 atoms): 34 to 112 s each on 16 vCPUs (AMD EPYC, Intel Xeon)."]}